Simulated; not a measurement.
{"formula": "Zr4Cu2O", "space_group": "Fd-3m", "property": "Bader charges", "method": {"name": "r²SCAN, with Bader's analysis of the density", "program": "our DFT code", "known_error": "In our tests on over 100 crystals, our DFT code's and VASP's mean charges of an element differed by 0.01 e in the median, and by about 0.3 e at most, in perchlorates, where our DFT code's match a calculation with all the electrons."}, "notes": ["A Bader charge is not an oxidation state: in a salt it's usually smaller, and in an alloy it also counts how the atoms share the space.", "Our own script averages the atoms' charges, and gives any maximum of the density on a bond between two like atoms of a non-metal or metalloid to those atoms.", "Electrons between the atoms, as in an electride, count as an atom's unless the density has a maximum there."], "caution": "The crystal's structure or ground state is in some doubt; see the notes after the results.", "values": {"mean_charges_e": {"Zr": 1.05, "Cu": -1.35, "O": -1.5}, "mean_basin_volumes_Å3": {"Zr": 16.6, "Cu": 19.2, "O": 10.5}}, "structure": {"origin_choice": 2, "cell": {"a": 12.271}, "sites": [["Zr", "16c", 0, 0, 0], ["Zr", "48f", 0.4424, 0.125, 0.125], ["Cu", "32e", 0.2083, 0.2083, 0.2083], ["O", "16d", 0.5, 0.5, 0.5]], "relaxed_in": "r²SCAN", "starting_structure": "a guess, made by putting other elements into another crystal's structure, and relaxing or resizing it with learned potentials"}, "ground_state": {"method": "r²SCAN", "program": "our DFT code", "energy_above_hull_meV_per_atom": 0, "magnetic_order": "ferromagnetic", "kind_of_order_is_decided_in_this_method": false}, "notes_on_the_results": {"notes": ["The remaining notes are on the crystal's structure and ground state.", "The magnetic order is undecided, since a rougher run with opposed spins, which are slight within the atomic spheres, ended near or below parallel spins and wasn't followed up. DFT often gives a metal weak moments that the real one lacks, so this one's may not be real."]}, "run_times": {"this_property": ["Our DFT code, r²SCAN single point with Bader charges (28 atoms, 6×6×6 k-mesh, spin-polarised): 69 s on 16 vCPUs (AMD EPYC)."]}}